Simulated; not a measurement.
{"series": "Thermal ALD from TiBr4 and Al(CH3)2Cl and then H2", "what_changes": "the film or its face", "about": "These values are gathered from the members' own records, and the series may have further members that aren't given here. A pair of members is compared in the methods that have both. The methods disagree on it if two put it in opposite orders, each by more than any stated margin, and it's otherwise too close to tell if one is within that margin. Signs are counted likewise. A percentage is null where the mean size is within the margin. Agreement between methods doesn't show that they're right.", "quantities": [{"quantity": "the width of the film's window of self-limited growth up to 400 °C, in K (25 for each temperature in it)", "methods_and_checks": ["Our own mean-field simulations of thermal ALD on one face of the film, every 25 °C from 50 to 650 °C, with rate constants from plane-wave DFT: rev-vdW-DF2's structures and vibrations, and each functional's single points. Doses are 10 Pa of the precursor for 2 s and 100 Pa of each co-reactant for 10 s. optB88-vdW is close kin to rev-vdW-DF2, and RPBE has no dispersion, which can give a molecule a false barrier to landing. The model has only the film's own surface and buries free carbon only where a quantity says so, so it can miss the decomposition that ends a real window. It assumes that by-products never return, so that an uphill cycle can run, that a dose of Si or B limits itself, and that just one layer of a compound film can react in a cycle, and mixes freely. It also assumes that H and a co-reactant's own species don't crowd the precursor's, though in DFT's layers they do. Many windows rest on that, so a note gives rev-vdW-DF2's value with shared crowding where it differs. Each cycle has its own list of steps, whose choice can change a carbon-bearing precursor's growth hundreds of times, and decide whether there is any. A full layer can jam, since a step's products need their whole size in it, which can give a false lack of growth. Growth can be very sensitive to those sizes: making one residue 7% smaller cut one cycle's a hundredfold, and giving fragments that differ only in H their own sizes, in place of one, moved some onsets by over 200 K, in several functionals alike. Growth counts as the film's where it's near its composition, the precursor doesn't go on depositing with its residues, and no one foreign solid stays favoured, with over one atom a nm² of its foreign elements on the face, through all the doses (in unlimited growth, the precursor's) of the last cycle, or of most of the last ones where they swing. One usually is after some dose, so a real film may be impure. Growth doesn't count as self-limited where a longer dose of the precursor, or of a co-reactant with Al or Zn, was found to raise the deposit steeply, to several layers. All four functionals put every checked deposition from a halide, a carbonyl or RuO4 too far uphill, by about half of its enthalpy's mean size, so a lack of growth, or etching, may be false even where they agree. This model missed our pass mark against published processes (70% of each outcome right, and temperatures within 50 K, better than guessing their median and 75% in order). So did an earlier version, whose cases guided its changes. It ran at its own doses, on flat faces, and is fitted to no case, but wasn't built blind to any. Growth counted, self-limited or not, at any temperature that the paper tried, unless one foreign solid stayed favoured. The figures are rev-vdW-DF2's. Its new cases are too few for a pass. Of 6 processes that grew the metal, it grew it in 3, but all of those are just old cases with one more dose. In 6 that grew an oxide or a nitride, it grew no metal, but nothing else either. For 7 precursors, its temperatures of decomposition were a mean 219 K from the published ones (42% of the absolute temperature; +162 K with its sign), or 120 K (23%; +40 K) if their carbon can become graphite, against 85 K for guessing their median. Many of the published ones are only upper bounds, and one is disputed. On the old cases, which are no test of the changes, it grew the metal in 19 of the 24 that did (RPBE in 4, and rev-vdW-DF2 in 2 if every adsorbate crowds every other), and wrongly in 3 of the 11 that didn't. It was off by 78 K (16%; +58 K) in 18 lowest reported temperatures of growth, against 47 K for guessing, and by 267 K (50%; +255 K) in 8 of decomposition, or 126 K (24%; +37 K) with graphite, against 86 K. Temperatures outside 50 to 650 °C count as those ends, and without graphite 9 of the 15 precursors didn't decompose below 650 °C. Most of the processes that grew the metal burn the ligands of Ru, Rh or Ir, and none confirms the model's growth from a chloride, or of a silicide or an aluminide. The model also missed our pass mark on published processes for Co, Cu, Ni, Pt, W and four nitrides, with no silicide or aluminide among them. They were listed beforehand, but the model was then changed after runs on closely related cycles, and a few weren't calculated. In rev-vdW-DF2 it grew the metal in 13 of 15 that did (7 if every adsorbate crowds every other, and 4 in RPBE), though two of those were only a Cu precursor's own decomposition. The count stayed at 13 until more of nitrogen's steps were added, which made it 14, but that came after these results had been seen, so the gain is no test. It grew the metal in just 2 of 12 more that had been set aside as poorer tests. It grew a conducting nitride in 2 of 10 that did, and only from 450 °C. Of 28 that gave an oxide, another nitride or nothing, it wrongly grew the conductor in 11 (4 with that crowding), and nothing in 14. With O₂ or O₃ as the only co-reactant, all 12 processes of Co, Cu, Ni and W really gave oxides, but it gave the metal in 7. It was off by a mean 122 K (23% of the absolute temperature; +89 K with its sign) in 11 lowest reported temperatures of growth, most of all on the nitrides, against 79 K for guessing their median. In 11 temperatures of decomposition, many only bounds and none on Cu or Ni, it was off by 264 K (51%; +264 K), or 135 K (26%; +84 K) with graphite, against 66 K. Those figures count as 650 °C the 2 that didn't grow below that, and the 7 that didn't decompose (1 with graphite)."], "members": [{"member": "Al₃Ti(110)", "note": "TiBr3 leaves as fast as its vapour pressure in the model allows at 175 to 200 °C in rev-vdW-DF2; 200 to 275 °C in r²SCAN+rVV10; 200 to 250 °C in optB88-vdW. That rate is an upper bound, and the pressure can be several powers of ten off, so any etching, onset or end of growth there is unsure. In rev-vdW-DF2 at 275 to 400 °C a dose converts or removes nearly all of the main solid in the one layer within reach, so with a deeper reach it might go on. Near or below the simulated amounts of C*, DFT's layers rebuild the face or react, so their saturation is unsure, and a real face may go on reacting.", "rev-vdW-DF2": 0.0, "r²SCAN+rVV10": 0.0, "optB88-vdW": 0.0, "RPBE": 0.0}, {"member": "γ-TiAl(110)", "note": "TiBr3 leaves as fast as its vapour pressure in the model allows at 200 and 250 to 275 °C in r²SCAN+rVV10; 200 to 250 °C in optB88-vdW. That rate is an upper bound, and the pressure can be several powers of ten off, so any etching, onset or end of growth there is unsure. At 325 °C in optB88-vdW the cycles don't settle, but swing, and their mean is given. Such swings need the model's uniform layer, and may not be real. Near or below the simulated amounts of C* and Cl*, DFT's layers rebuild the face or react, so their saturation is unsure, and a real face may go on reacting.", "rev-vdW-DF2": 0.0, "r²SCAN+rVV10": 0.0, "optB88-vdW": 0.0, "RPBE": 0.0}], "agreement": {"margin": 25.0, "all methods but RPBE": {"on_each_member's_sign": {"agree": 0, "disagree": 0, "too_close_to_tell": 2}, "on_each_pair's_order": {"agree": 0, "disagree": 0, "too_close_to_tell": 1}}, "all methods": {"on_each_member's_sign": {"agree": 0, "disagree": 0, "too_close_to_tell": 2}, "on_each_pair's_order": {"agree": 0, "disagree": 0, "too_close_to_tell": 1}}, "r²SCAN+rVV10 against rev-vdW-DF2": {"on_each_member's_sign": {"agree": 0, "disagree": 0, "too_close_to_tell": 2}, "on_each_pair's_order": {"agree": 0, "disagree": 0, "too_close_to_tell": 1}, "mean_difference": 0.0, "mean_absolute_difference_as_percent_of_the_mean_size": null, "mean_absolute_difference_in_changes_between_members_as_percent_of_their_mean_size": null}, "optB88-vdW against rev-vdW-DF2": {"on_each_member's_sign": {"agree": 0, "disagree": 0, "too_close_to_tell": 2}, "on_each_pair's_order": {"agree": 0, "disagree": 0, "too_close_to_tell": 1}, "mean_difference": 0.0, "mean_absolute_difference_as_percent_of_the_mean_size": null, "mean_absolute_difference_in_changes_between_members_as_percent_of_their_mean_size": null}, "RPBE against rev-vdW-DF2": {"on_each_member's_sign": {"agree": 0, "disagree": 0, "too_close_to_tell": 2}, "on_each_pair's_order": {"agree": 0, "disagree": 0, "too_close_to_tell": 1}, "mean_difference": 0.0, "mean_absolute_difference_as_percent_of_the_mean_size": null, "mean_absolute_difference_in_changes_between_members_as_percent_of_their_mean_size": null}}}]}